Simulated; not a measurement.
{"property": "nucleation of a metal on a surface: a small cluster, flat against heaped", "metal": "Rh", "atoms": 3, "substrate": "a free monolayer of MoS₂, with one top S in 16 missing", "series": ["Rh clusters on a free monolayer of MoS₂, with one top S in 16 missing, by the number of atoms", "Clusters of 3 atoms on a free monolayer of MoS₂, with one top S in 16 missing, by the metal", "Clusters of 3 Rh atoms, by the substrate"], "slab": "The sheet has the bulk crystal's lattice, and one atom is held so that it can't drift. Its cell has 47 atoms.", "method": "Plane-wave PAW DFT, with a dipole correction, a 2×2 k-mesh and 0.03 eV of Gaussian smearing, from which the energies are extrapolated to none. r²SCAN+rVV10 (cutoff 450 eV) chose the structures. PBEsol (420 eV) and rev-vdW-DF2 (420 eV) relaxed those again wherever they give a value, with no wider search. All are on r²SCAN+rVV10's lattice. In the DFT code each final energy had a search for lower electronic states with collinear spins, which doesn't try every magnetic order. There is no spin–orbit, zero-point or thermal term, and no vibrations were calculated. The free atom is in each method's lowest state, which needn't be the real atom's.", "search": "The learned potentials PET-MAD-S v1.6.0 and PET-OMat-S v1.0.0 (with D3) and a third one relaxed 370 random, grown and altered starts, and any that split or came within 4.3 Å of its periodic image was dropped. r²SCAN+rVV10 at 450 eV on a 1×1 k-mesh shifted off Γ began to relax 13 of their low structures, and went on with 5, of which 2 had the full settings. A potential also chose some of the relaxations' steps, but every structure here ends on DFT's own forces (at most 0.06 eV/Å, or 0.08 in the other relaxed methods).", "definitions": "A cluster is heaped if an atom sits on top of others, or stands over 1.2 Å above one and clearly further from the slab, so an upright one counts. Any other is called flat, and can be tilted, puckered or even three-dimensional. Either may be a saddle. One under which a bond of the slab has parted counts apart, as reacted. Reactions, alloying and defects weren't searched for. But for their difference, the energies are of the lower of flat and heaped, and a positive binding is a gain.", "known_errors": "This method missed our own marks against measurements. In r²SCAN+rVV10, dimers' binding on metals had a median error of 47% (0.09 eV; always guessing the measured median gives 34%), too strong in 6 of 14, with the right sign in 10 of 11 changes over 0.1 eV. Lone atoms' binding, nearly all on metals, had a median error of 26% (0.53 eV; always guessing the measured median gives 15%), too strong in 21 of 26, with the right sign in 48 of 62 changes over 0.1 eV. Whether the flat cluster of six is the lower gave the observed wetting in 50 of 59 pairs, and wrongly said 'wets' in 9 and 'does not wet' in 0, while guessing that metals alone are wetted gets 50. No nitride, silica or passivated face was among these. A search of twice the effort from another seed, on 25 random pairs of this sort, ended over 0.1 eV lower for 8 of 129 structures and as much higher for 1 (by at most 1.2 eV, or 11% of that one's binding against free atoms). It found 6 forms that the first hadn't, and missed 3. With a denser mesh (and a metal one layer thicker) or a wider sheet, the binding per atom of 12 clusters of four against free atoms moved by at most 0.09 eV (2%). Heaped less flat moved by at most 0.11 eV (10% of its mean size), but for one case whose new search missed the lowest heap, by 2.0 eV.", "doubts": ["The lone adatom sits in the cell's one vacancy, so a binding against lone adatoms or smaller clusters sets one cluster on one vacancy against parts that each have their own. It's far weaker than the binding of an atom that arrives over the perfect sheet, and a negative value doesn't mean that the atoms repel.", "Some of these results are doubtful; see the notes after them."], "energies_eV": {"heaped less flat, for the whole cluster (positive if flat is lower)": {"r²SCAN+rVV10": 1.86, "PBEsol": 2.25, "rev-vdW-DF2": 1.86}, "binding per atom, against lone adatoms": {"r²SCAN+rVV10": -0.46, "PBEsol": -0.21, "rev-vdW-DF2": -0.36}, "binding of the last atom, against a lone adatom": {"r²SCAN+rVV10": -0.15, "PBEsol": 0.13, "rev-vdW-DF2": -0.09}, "energy per atom over the bulk metal": {"r²SCAN+rVV10": 1.51, "PBEsol": 1.44, "rev-vdW-DF2": 1.49}, "binding per atom, against free atoms": {"r²SCAN+rVV10": 4.27, "PBEsol": 5.23, "rev-vdW-DF2": 4.63}}, "agreement_on_the_sign": {"heaped less flat, for the whole cluster (positive if flat is lower)": "all 3 methods agree", "binding per atom, against lone adatoms": "all 3 methods agree"}, "structures_in_r²SCAN+rVV10": {"surface_cell_ang": [[12.69, 0.0], [-6.35, 10.99]], "flat": {"shape": "planar", "raised_atoms": 0, "distances_between_neighbours_ang": [2.41, 2.49, 2.49], "each_atom's_nearest_in_the_slab_ang": ["S 2.30, S 2.30, Mo 2.60", "S 2.34, S 2.34, Mo 2.61", "S 2.34, S 2.34, Mo 2.61"], "heights_over_the_clean_slab's_highest_atom_but_H_ang": [0.98, 0.99, 0.99], "largest_move_of_a_slab_atom_but_H_ang": 0.16, "bader_charge_e": 0.18, "atoms'_Hirshfeld_moments_muB": [-0.1, 0.5, 0.5], "moment_of_the_cell_muB": 1.0, "highest_filled_and_lowest_empty_level_on_the_mesh_from_the_vacuum_eV": [-5.08, -4.78], "binding_within_the_cluster_lifted_off_and_frozen_eV": 5.61, "binding_of_that_frozen_cluster_to_the_slab_eV": 7.21, "distance_to_its_periodic_image_ang": 10.2, "atoms_from_its_middle_ang": ["Rh 1.26 0.73 -0.01", "Rh -0.03 -1.40 0.00", "Rh -1.23 0.68 0.01"], "nearest_slab_atoms_ang": ["S 1.56 2.77 -1.01", "S 3.18 -0.04 -1.01", "S -3.21 -0.05 -1.01", "S -1.64 -2.76 -1.01", "S -1.56 2.77 -1.00", "S 1.62 -2.74 -1.00", "Mo 1.62 0.93 -2.57", "Mo -0.03 -1.87 -2.57", "Mo -1.63 0.91 -2.57"]}, "heaped": {"shape": "planar", "raised_atoms": 1, "distances_between_neighbours_ang": [2.39, 2.45, 2.48], "each_atom's_nearest_in_the_slab_ang": ["S 2.28, S 2.28", "Mo 2.56, Mo 2.57, S 2.66, S 2.69", "S 4.06"], "heights_over_the_clean_slab's_highest_atom_but_H_ang": [1.24, 0.31, 2.75], "largest_move_of_a_slab_atom_but_H_ang": 0.19, "bader_charge_e": 0.04, "atoms'_Hirshfeld_moments_muB": [0.5, 0.4, 1.7], "moment_of_the_cell_muB": 3.0, "highest_filled_and_lowest_empty_level_on_the_mesh_from_the_vacuum_eV": [-5.06, -4.46], "binding_within_the_cluster_lifted_off_and_frozen_eV": 5.65, "binding_of_that_frozen_cluster_to_the_slab_eV": 5.32, "distance_to_its_periodic_image_ang": 10.8, "atoms_from_its_middle_ang": ["Rh 0.01 -1.37 -0.19", "Rh 0.00 0.89 -1.13", "Rh 0.00 0.48 1.32"], "nearest_slab_atoms_ang": ["S -1.63 -2.44 -1.36", "S 1.65 -2.44 -1.36", "Mo -1.64 1.26 -3.06", "Mo 1.66 1.26 -3.05", "S -1.57 3.02 -1.44", "S 1.60 3.03 -1.44", "Mo 0.01 -1.46 -2.91", "S -3.16 0.33 -1.46", "S 3.18 0.33 -1.45"]}}, "lone_adatom": {"binding_against_the_free_atom_eV": {"r²SCAN+rVV10": 4.73, "PBEsol": 5.44, "rev-vdW-DF2": 4.98}, "in_r²SCAN+rVV10": {"each_atom's_nearest_in_the_slab_ang": ["Mo 2.55, Mo 2.65, Mo 2.65"], "heights_over_the_clean_slab's_highest_atom_but_H_ang": [0.25], "largest_move_of_a_slab_atom_but_H_ang": 0.09, "bader_charge_e": -0.09, "atoms'_Hirshfeld_moments_muB": [0.8], "moment_of_the_cell_muB": 1.0, "highest_filled_and_lowest_empty_level_on_the_mesh_from_the_vacuum_eV": [-5.55, -5.01]}}, "free_atom's_unpaired_electrons": {"r²SCAN+rVV10": 3.0, "PBEsol": 3.0, "rev-vdW-DF2": 3.0, "HSE06+D3(BJ)": 3.0}, "bulk_metal_cohesive_energy_eV": {"r²SCAN+rVV10": 5.79, "PBEsol": 6.68, "rev-vdW-DF2": 6.11}, "clean_slab_in_r²SCAN+rVV10": {"band_edges_from_the_vacuum_on_a_3x3_mesh_through_Gamma_eV": [-6.02, -4.85]}, "other_runs": "Those of the lone adatom, the clean slab and the other references are in this pair's record of two atoms, and each smaller cluster's in its own.", "notes_on_the_results": {"doubts": ["The program questioned the state or energy of the heaped cluster of 2 in HSE06+D3(BJ) (unfinished_search)."]}, "run_times": ["relaxations with a learned potential, and not DFT, 4 runs (50 atoms): 1 to 16 s each on one shared H100.", "search for a cluster's structures on the learned potential PET-MAD-S v1.6.0 (50 atoms): 331 s on 8 vCPUs (AMD EPYC).", "search for a cluster's structures on the learned potential PET-OMat-S v1.0.0 (50 atoms): 248 s on 8 vCPUs (AMD EPYC).", "r²SCAN+rVV10 points of a first look at a cluster, in the DFT code, 6 runs (50 atoms): 94 to 481 s each on 8 vCPUs (AMD EPYC, Intel Xeon).", "r²SCAN+rVV10 points of a first look at a cluster (first steps chosen on PET-MAD-S v1.6.0, corrected to them), in the DFT code, 3 runs (50 atoms): 254 to 316 s each on 8 vCPUs (Intel Xeon).", "r²SCAN+rVV10 points of a first look at a cluster (first steps chosen on PET-OMat-S v1.0.0, corrected to them), in the DFT code, 4 runs (50 atoms): 201 to 675 s each on 8 vCPUs (AMD EPYC, Intel Xeon).", "r²SCAN+rVV10 points that relax a cluster (first steps chosen on PET-MAD-S v1.6.0, corrected to them), in the DFT code, 2 runs (50 atoms): 184 to 195 s each on 8 vCPUs (AMD EPYC, Intel Xeon).", "r²SCAN+rVV10 points that relax a cluster (first steps chosen on PET-OMat-S v1.0.0, corrected to them), in the DFT code, 3 runs (50 atoms): 61 to 196 s each on 8 vCPUs (AMD EPYC, Intel Xeon).", "r²SCAN+rVV10 points that relax a cluster, with the search for lower states (first steps chosen on PET-OMat-S v1.0.0, corrected to them), in the DFT code, 2 runs (50 atoms): 283 to 306 s each on 16 vCPUs (AMD EPYC).", "PBEsol points that relax a cluster, with the search for lower states (first steps chosen on PET-OMat-S v1.0.0, corrected to them), in the DFT code, 2 runs (50 atoms): 143 to 250 s each on 16 vCPUs (AMD EPYC, Intel Xeon).", "rev-vdW-DF2 points that relax a cluster, with the search for lower states (first steps chosen on PET-OMat-S v1.0.0, corrected to them), in the DFT code, 2 runs (50 atoms): 232 to 275 s each on 16 vCPUs (AMD EPYC, Intel Xeon).", "r²SCAN+rVV10 single points of a cluster lifted off its slab, with the search for lower states, in the DFT code, 2 runs (3 atoms): 161 to 523 s each on 8 vCPUs (AMD EPYC, Intel Xeon)."]}